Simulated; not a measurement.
{"formula": "Ba4Bi3SbO12", "space_group": "C2/m", "property": "Bader charges", "method": {"name": "r²SCAN, with Bader's analysis of the density", "program": "our DFT code", "known_error": "In our tests on over 100 crystals, our DFT code's and VASP's mean charges of an element differed by 0.01 e in the median, and by about 0.3 e at most, in perchlorates, where our DFT code's match a calculation with all the electrons."}, "notes": ["Sites are numbered by element in the order of the structure's list, and are given only where an element's atoms differ by 0.05 e or more.", "A Bader charge is not an oxidation state: in a salt it's usually smaller, and in an alloy it also counts how the atoms share the space.", "Our own script averages the atoms' charges, and gives any maximum of the density on a bond between two like atoms of a non-metal or metalloid to those atoms.", "The values leave out spin–orbit coupling."], "structure": {"cell": {"a": 10.55, "b": 6.095, "c": 10.618, "beta": 108.92}, "sites": [["Ba", "4i", 0.1297, 0, 0.3831], ["Ba", "4i", 0.3763, 0, 0.1275], ["Bi", "2a", 0, 0, 0], ["Bi", "4i", 0.2473, 0, 0.7482], ["Sb", "2d", 0, 0.5, 0.5], ["O", "4i", 0.0832, 0, 0.843], ["O", "4i", 0.4129, 0, 0.6421], ["O", "8j", 0.1295, 0.2682, 0.5986], ["O", "8j", 0.139, 0.2436, 0.1005]], "relaxed_in": "r²SCAN", "starting_structure": "a guess, made by putting other elements into another crystal's structure, and relaxing or resizing it with learned potentials"}, "values": {"mean_charges_e": {"Ba": 1.6, "Bi": 2.17, "Sb": 2.98, "O": -1.32}, "charges_of_unlike_sites_e": {"Bi1": 2.52, "Bi2": 2.0, "O1": -1.29, "O2": -1.36, "O3": -1.36, "O4": -1.29}, "mean_basin_volumes_Å3": {"Ba": 23.6, "Bi": 15.1, "Sb": 9.1, "O": 14.5}}, "ground_state": {"method": "r²SCAN", "program": "our DFT code", "energy_above_hull_meV_per_atom": 2, "magnetic_order": "none"}, "notes_on_the_results": {"notes": ["The remaining notes are on the crystal's structure and ground state.", "At its size, the gap in r²SCAN is typically 20 to 40% too narrow, by our tests, and can be under half the real one."]}, "run_times": {"this_property": ["Our DFT code, r²SCAN single point with Bader charges (20 atoms, 108 k-points): 13 s on 16 vCPUs (AMD EPYC)."]}}